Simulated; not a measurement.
{"formula": "Al2Se3", "space_group": "Pnma", "property": "Bader charges", "method": {"name": "r²SCAN, with Bader's analysis of the density", "program": "our DFT code", "known_error": "In our tests on over 100 crystals, our DFT code's and VASP's mean charges of an element differed by 0.01 e in the median, and by about 0.3 e at most, in perchlorates, where our DFT code's match a calculation with all the electrons."}, "notes": ["Sites are numbered by element in the order of the structure's list, and are given only where an element's atoms differ by 0.05 e or more.", "A Bader charge is not an oxidation state: in a salt it's usually smaller, and in an alloy it also counts how the atoms share the space.", "Our own script averages the atoms' charges, and gives any maximum of the density on a bond between two like atoms of a non-metal or metalloid to those atoms.", "The remaining notes are on the crystal's structure and ground state.", "The gap in r²SCAN is typically 20 to 30% too narrow, by our tests."], "values": {"mean_charges_e": {"Al": 2.23, "Se": -1.48}, "charges_of_unlike_sites_e": {"Se1": -1.52, "Se2": -1.48, "Se3": -1.46}, "mean_basin_volumes_Å3": {"Al": 6.0, "Se": 35.9}}, "structure": {"cell": {"a": 10.328, "b": 3.742, "c": 12.543}, "sites": [["Al", "4c", 0.1016, 0.25, 0.1128], ["Al", "4c", 0.2658, 0.25, 0.794], ["Se", "4c", 0.0748, 0.25, 0.9032], ["Se", "4c", 0.0935, 0.25, 0.3204], ["Se", "4c", 0.2336, 0.25, 0.6064]], "relaxed_in": "r²SCAN", "starting_structure": "a guess, made by putting other elements into another crystal's structure, and relaxing or resizing it with learned potentials"}, "ground_state": {"method": "r²SCAN", "program": "our DFT code", "energy_above_hull_meV_per_atom": 0, "magnetic_order": "none"}, "run_times": {"this_property": ["Our DFT code, r²SCAN single point with Bader charges (20 atoms, 84 k-points): 83 s on 4 vCPUs (Intel Xeon)."]}}